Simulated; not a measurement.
{"series": "Diffusion of Cl along the Σ5 (210)[001] symmetric tilt boundary of metals", "what_changes": "the host", "about": "These values are gathered from the members' own records, and the series may have further members that aren't given here. A pair of members is compared in the methods that have both. The methods disagree on it if two put it in opposite orders, each by more than any stated margin, and it's otherwise too close to tell if one is within that margin. Signs are counted likewise. A percentage is null where the mean size is within the margin. Agreement between methods doesn't show that they're right.", "quantities": [{"quantity": "activation energy in the easiest direction, in eV", "methods_and_checks": ["r²SCAN forms and saddles in the DFT code, from a learned potential's search, with the other methods as single points on those structures, scaled to their own lattices. They're at 0 K, with one defect in a small periodic cell. Each activation energy counts from the lowest state in its own cell, so a boundary that binds the mover can have a higher one than the crystal and still carry more. H, B, C, N and O were made to travel only as interstitials. This sort missed its lab check, of activation energies in metals. Differences between guests in one metal were off by 0.41 eV, or 148% of their measured size. Differences between metals' self-diffusion were off by 0.50 eV, or 54% of their measured size. Most guests' measurements are of the triple product, which includes segregation, and were compared with the route's top over the guest in the perfect crystal. The median of three of our higher-energy boundaries stood for a polycrystal. Each was taken in its easiest direction, though a real polycrystal needs the harder ones too."], "members": [{"member": "Cu (fcc)", "r²SCAN": 0.97, "PBEsol": 0.84, "RPBE": 0.84}, {"member": "Mo (bcc)", "note": "For Cl in place of Mo, with one Mo vacancy, at the boundary: in this narrow cell it can travel through its periodic image, by a closed row of displaced atoms or by leaving a part of itself behind, which is no lone defect's route. Such forms, and the hops whose proposed paths do so, were set aside. For Cl as an interstitial, or on a site beside an interstitial Mo atom, at the boundary: in this narrow cell it can travel through its periodic image, by a closed row of displaced atoms or by leaving a part of itself behind, which is no lone defect's route. Such forms, and the hops whose proposed paths do so, were set aside. ", "r²SCAN": 1.42, "PBEsol": 1.36, "RPBE": 1.31}, {"member": "Rh (fcc)", "PBEsol": 1.08, "RPBE": 0.9}, {"member": "Ag (fcc)", "note": "For Cl in place of Ag, with one Ag vacancy, at the boundary: in this narrow cell it can travel through its periodic image, by a closed row of displaced atoms or by leaving a part of itself behind, which is no lone defect's route. Such forms, and the hops whose proposed paths do so, were set aside. For Cl in place of Ag, with one Ag vacancy, at the boundary: its highest hop along [1-20] moves 3 atoms at once, by 6.5 Å in all, in a cell only 8.2 Å wide, so its barrier may depend on that width. For Cl as an interstitial, or on a site beside an interstitial Ag atom, at the boundary: in this narrow cell it can travel through its periodic image, by a closed row of displaced atoms or by leaving a part of itself behind, which is no lone defect's route. Such forms, and the hops whose proposed paths do so, were set aside. ", "r²SCAN": 0.67, "PBEsol": 0.74, "RPBE": 0.52}, {"member": "W (bcc)", "note": "For Cl in place of W, with one W vacancy, at the boundary: in this narrow cell it can travel through its periodic image, by a closed row of displaced atoms or by leaving a part of itself behind, which is no lone defect's route. Such forms, and the hops whose proposed paths do so, were set aside. For Cl as an interstitial, or on a site beside an interstitial W atom, at the boundary: in this narrow cell it can travel through its periodic image, by a closed row of displaced atoms or by leaving a part of itself behind, which is no lone defect's route. Such forms, and the hops whose proposed paths do so, were set aside. ", "r²SCAN": 1.58, "PBEsol": 1.48, "RPBE": 1.46}, {"member": "Ir (fcc)", "r²SCAN": 2.11, "PBEsol": 1.66, "RPBE": 2.02}, {"member": "Au (fcc)", "note": "For Cl in place of Au, with one Au vacancy, at the boundary: at its highest point along [001] the two sides have sheared by 0.4 Å, which one defect couldn't do to a wide boundary, so that barrier may depend on the cell's width. For Cl as an interstitial, or on a site beside an interstitial Au atom, at the boundary: in this narrow cell it can travel through its periodic image, by a closed row of displaced atoms or by leaving a part of itself behind, which is no lone defect's route. Such forms, and the hops whose proposed paths do so, were set aside. "}]}, {"quantity": "segregation energy of the lowest state, in eV (negative where it's bound)", "methods_and_checks": ["r²SCAN forms and saddles in the DFT code, from a learned potential's search, with the other methods as single points on those structures, scaled to their own lattices. They're at 0 K, with one defect in a small periodic cell. Each activation energy counts from the lowest state in its own cell, so a boundary that binds the mover can have a higher one than the crystal and still carry more. H, B, C, N and O were made to travel only as interstitials. This sort missed its lab check, of activation energies in metals. Differences between guests in one metal were off by 0.41 eV, or 148% of their measured size. Differences between metals' self-diffusion were off by 0.50 eV, or 54% of their measured size. Most guests' measurements are of the triple product, which includes segregation, and were compared with the route's top over the guest in the perfect crystal. The median of three of our higher-energy boundaries stood for a polycrystal. Each was taken in its easiest direction, though a real polycrystal needs the harder ones too."], "members": [{"member": "Cu (fcc)", "r²SCAN": -1.37, "PBEsol": -1.15, "RPBE": -1.2}, {"member": "Mo (bcc)", "note": "For Cl in place of Mo, with one Mo vacancy, at the boundary: in this narrow cell it can travel through its periodic image, by a closed row of displaced atoms or by leaving a part of itself behind, which is no lone defect's route. Such forms, and the hops whose proposed paths do so, were set aside. For Cl as an interstitial, or on a site beside an interstitial Mo atom, at the boundary: in this narrow cell it can travel through its periodic image, by a closed row of displaced atoms or by leaving a part of itself behind, which is no lone defect's route. Such forms, and the hops whose proposed paths do so, were set aside. ", "r²SCAN": -2.73, "PBEsol": -2.37, "RPBE": -2.36}, {"member": "Rh (fcc)", "r²SCAN": -1.55, "PBEsol": -1.58, "RPBE": -1.43}, {"member": "Ag (fcc)", "note": "For Cl in place of Ag, with one Ag vacancy, at the boundary: in this narrow cell it can travel through its periodic image, by a closed row of displaced atoms or by leaving a part of itself behind, which is no lone defect's route. Such forms, and the hops whose proposed paths do so, were set aside. For Cl in place of Ag, with one Ag vacancy, at the boundary: its highest hop along [1-20] moves 3 atoms at once, by 6.5 Å in all, in a cell only 8.2 Å wide, so its barrier may depend on that width. For Cl as an interstitial, or on a site beside an interstitial Ag atom, at the boundary: in this narrow cell it can travel through its periodic image, by a closed row of displaced atoms or by leaving a part of itself behind, which is no lone defect's route. Such forms, and the hops whose proposed paths do so, were set aside. ", "r²SCAN": -0.64, "PBEsol": -0.67, "RPBE": -0.59}, {"member": "W (bcc)", "note": "For Cl in place of W, with one W vacancy, at the boundary: in this narrow cell it can travel through its periodic image, by a closed row of displaced atoms or by leaving a part of itself behind, which is no lone defect's route. Such forms, and the hops whose proposed paths do so, were set aside. For Cl as an interstitial, or on a site beside an interstitial W atom, at the boundary: in this narrow cell it can travel through its periodic image, by a closed row of displaced atoms or by leaving a part of itself behind, which is no lone defect's route. Such forms, and the hops whose proposed paths do so, were set aside. ", "r²SCAN": -3.37, "PBEsol": -2.93, "RPBE": -2.92}, {"member": "Ir (fcc)", "r²SCAN": -2.05, "PBEsol": -1.85, "RPBE": -2.0}, {"member": "Au (fcc)", "note": "For Cl in place of Au, with one Au vacancy, at the boundary: at its highest point along [001] the two sides have sheared by 0.4 Å, which one defect couldn't do to a wide boundary, so that barrier may depend on the cell's width. For Cl as an interstitial, or on a site beside an interstitial Au atom, at the boundary: in this narrow cell it can travel through its periodic image, by a closed row of displaced atoms or by leaving a part of itself behind, which is no lone defect's route. Such forms, and the hops whose proposed paths do so, were set aside. ", "r²SCAN": -0.68, "PBEsol": -0.89, "RPBE": -0.53}], "agreement": {"margin": 0.05, "all methods": {"on_each_member's_sign": {"agree": 7, "disagree": 0}, "on_each_pair's_order": {"agree": 20, "disagree": 1}}, "PBEsol against r²SCAN": {"on_each_member's_sign": {"agree": 7, "disagree": 0}, "on_each_pair's_order": {"agree": 20, "disagree": 0, "too_close_to_tell": 1}, "mean_difference": 0.136, "mean_absolute_difference_as_percent_of_the_mean_size": 12.0, "mean_absolute_difference_in_changes_between_members_as_percent_of_their_mean_size": 23.0}, "RPBE against r²SCAN": {"on_each_member's_sign": {"agree": 7, "disagree": 0}, "on_each_pair's_order": {"agree": 20, "disagree": 0, "too_close_to_tell": 1}, "mean_difference": 0.194, "mean_absolute_difference_as_percent_of_the_mean_size": 11.0, "mean_absolute_difference_in_changes_between_members_as_percent_of_their_mean_size": 14.6}}}, {"quantity": "activation energy in the easiest direction less the perfect crystal's, in eV", "methods_and_checks": ["r²SCAN forms and saddles in the DFT code, from a learned potential's search, with the other methods as single points on those structures, scaled to their own lattices. They're at 0 K, with one defect in a small periodic cell. Each activation energy counts from the lowest state in its own cell, so a boundary that binds the mover can have a higher one than the crystal and still carry more. H, B, C, N and O were made to travel only as interstitials. This sort missed its lab check, of activation energies in metals. Differences between guests in one metal were off by 0.41 eV, or 148% of their measured size. Differences between metals' self-diffusion were off by 0.50 eV, or 54% of their measured size. Most guests' measurements are of the triple product, which includes segregation, and were compared with the route's top over the guest in the perfect crystal. The median of three of our higher-energy boundaries stood for a polycrystal. Each was taken in its easiest direction, though a real polycrystal needs the harder ones too."], "members": [{"member": "Cu (fcc)", "r²SCAN": -0.47, "RPBE": -0.4}, {"member": "Mo (bcc)", "note": "For Cl in place of Mo, with one Mo vacancy, at the boundary: in this narrow cell it can travel through its periodic image, by a closed row of displaced atoms or by leaving a part of itself behind, which is no lone defect's route. Such forms, and the hops whose proposed paths do so, were set aside. For Cl as an interstitial, or on a site beside an interstitial Mo atom, at the boundary: in this narrow cell it can travel through its periodic image, by a closed row of displaced atoms or by leaving a part of itself behind, which is no lone defect's route. Such forms, and the hops whose proposed paths do so, were set aside. ", "r²SCAN": -1.64, "PBEsol": -1.8, "RPBE": -1.69}, {"member": "Rh (fcc)", "r²SCAN": -1.77, "PBEsol": -2.1, "RPBE": -1.7}, {"member": "Ag (fcc)", "note": "For Cl in place of Ag, with one Ag vacancy, at the boundary: in this narrow cell it can travel through its periodic image, by a closed row of displaced atoms or by leaving a part of itself behind, which is no lone defect's route. Such forms, and the hops whose proposed paths do so, were set aside. For Cl in place of Ag, with one Ag vacancy, at the boundary: its highest hop along [1-20] moves 3 atoms at once, by 6.5 Å in all, in a cell only 8.2 Å wide, so its barrier may depend on that width. For Cl as an interstitial, or on a site beside an interstitial Ag atom, at the boundary: in this narrow cell it can travel through its periodic image, by a closed row of displaced atoms or by leaving a part of itself behind, which is no lone defect's route. Such forms, and the hops whose proposed paths do so, were set aside. ", "r²SCAN": -0.48, "PBEsol": -0.67, "RPBE": -0.39}, {"member": "W (bcc)", "note": "For Cl in place of W, with one W vacancy, at the boundary: in this narrow cell it can travel through its periodic image, by a closed row of displaced atoms or by leaving a part of itself behind, which is no lone defect's route. Such forms, and the hops whose proposed paths do so, were set aside. For Cl as an interstitial, or on a site beside an interstitial W atom, at the boundary: in this narrow cell it can travel through its periodic image, by a closed row of displaced atoms or by leaving a part of itself behind, which is no lone defect's route. Such forms, and the hops whose proposed paths do so, were set aside. ", "r²SCAN": -2.4, "PBEsol": -2.54, "RPBE": -2.42}, {"member": "Ir (fcc)", "r²SCAN": -1.08, "PBEsol": -1.81}, {"member": "Au (fcc)", "note": "For Cl in place of Au, with one Au vacancy, at the boundary: at its highest point along [001] the two sides have sheared by 0.4 Å, which one defect couldn't do to a wide boundary, so that barrier may depend on the cell's width. For Cl as an interstitial, or on a site beside an interstitial Au atom, at the boundary: in this narrow cell it can travel through its periodic image, by a closed row of displaced atoms or by leaving a part of itself behind, which is no lone defect's route. Such forms, and the hops whose proposed paths do so, were set aside. "}]}, {"quantity": "activation energy of that mover's dilute flux in the easiest direction less the perfect crystal's, in eV (with the segregation energy counted)", "methods_and_checks": ["r²SCAN forms and saddles in the DFT code, from a learned potential's search, with the other methods as single points on those structures, scaled to their own lattices. They're at 0 K, with one defect in a small periodic cell. Each activation energy counts from the lowest state in its own cell, so a boundary that binds the mover can have a higher one than the crystal and still carry more. H, B, C, N and O were made to travel only as interstitials. This sort missed its lab check, of activation energies in metals. Differences between guests in one metal were off by 0.41 eV, or 148% of their measured size. Differences between metals' self-diffusion were off by 0.50 eV, or 54% of their measured size. Most guests' measurements are of the triple product, which includes segregation, and were compared with the route's top over the guest in the perfect crystal. The median of three of our higher-energy boundaries stood for a polycrystal. Each was taken in its easiest direction, though a real polycrystal needs the harder ones too."], "members": [{"member": "Cu (fcc)", "r²SCAN": -1.84, "PBEsol": -1.9, "RPBE": -1.6}, {"member": "Mo (bcc)", "note": "For Cl in place of Mo, with one Mo vacancy, at the boundary: in this narrow cell it can travel through its periodic image, by a closed row of displaced atoms or by leaving a part of itself behind, which is no lone defect's route. Such forms, and the hops whose proposed paths do so, were set aside. For Cl as an interstitial, or on a site beside an interstitial Mo atom, at the boundary: in this narrow cell it can travel through its periodic image, by a closed row of displaced atoms or by leaving a part of itself behind, which is no lone defect's route. Such forms, and the hops whose proposed paths do so, were set aside. ", "r²SCAN": -4.37, "PBEsol": -4.17, "RPBE": -4.05}, {"member": "Rh (fcc)", "r²SCAN": -3.32, "PBEsol": -3.68, "RPBE": -3.13}, {"member": "Ag (fcc)", "note": "For Cl in place of Ag, with one Ag vacancy, at the boundary: in this narrow cell it can travel through its periodic image, by a closed row of displaced atoms or by leaving a part of itself behind, which is no lone defect's route. Such forms, and the hops whose proposed paths do so, were set aside. For Cl in place of Ag, with one Ag vacancy, at the boundary: its highest hop along [1-20] moves 3 atoms at once, by 6.5 Å in all, in a cell only 8.2 Å wide, so its barrier may depend on that width. For Cl as an interstitial, or on a site beside an interstitial Ag atom, at the boundary: in this narrow cell it can travel through its periodic image, by a closed row of displaced atoms or by leaving a part of itself behind, which is no lone defect's route. Such forms, and the hops whose proposed paths do so, were set aside. ", "r²SCAN": -1.12, "PBEsol": -1.34, "RPBE": -0.98}, {"member": "W (bcc)", "note": "For Cl in place of W, with one W vacancy, at the boundary: in this narrow cell it can travel through its periodic image, by a closed row of displaced atoms or by leaving a part of itself behind, which is no lone defect's route. Such forms, and the hops whose proposed paths do so, were set aside. For Cl as an interstitial, or on a site beside an interstitial W atom, at the boundary: in this narrow cell it can travel through its periodic image, by a closed row of displaced atoms or by leaving a part of itself behind, which is no lone defect's route. Such forms, and the hops whose proposed paths do so, were set aside. ", "r²SCAN": -5.77, "PBEsol": -5.47, "RPBE": -5.33}, {"member": "Ir (fcc)", "r²SCAN": -3.13, "PBEsol": -3.66, "RPBE": -2.96}, {"member": "Au (fcc)", "note": "For Cl in place of Au, with one Au vacancy, at the boundary: at its highest point along [001] the two sides have sheared by 0.4 Å, which one defect couldn't do to a wide boundary, so that barrier may depend on the cell's width. For Cl as an interstitial, or on a site beside an interstitial Au atom, at the boundary: in this narrow cell it can travel through its periodic image, by a closed row of displaced atoms or by leaving a part of itself behind, which is no lone defect's route. Such forms, and the hops whose proposed paths do so, were set aside. "}]}]}